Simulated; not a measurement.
{"material": "Pm-3m CoAl(110) on Pnma Na₂S₅(110)", "family": "metals on semiconductors and insulators", "design": {"substrate": "Na2S5", "film": "CoAl", "fit": 1}, "method": "One abrupt interface between two stoichiometric slabs in vacuum, at 0 K, with the film strained to the substrate. Indices are on the axes of each space group's standard setting. Each crystal was relaxed beforehand in r²SCAN+rVV10 in VASP. The learned potential PET-MAD ranked its faces and endings, and with D3 chose the arrangement, and but for magnetic metals and some other magnets set the film's thinning and inner displacements and each slab's far face, which DFT holds as they are. r²SCAN+rVV10 in our DFT code (PAW, 480 eV, dipole correction) relaxed up to 6 Å on each side of the interface, and the same atoms of each slab alone, for up to three pairs of endings. The values are those of the pair with the highest work of separation less the cost of its two cuts, which is the potential's less what the bare slabs gain in DFT. Band edges are those of the unstrained bulk crystals in HSE06, plus any spin–orbit shift from r²SCAN in VASP, lined up by the atoms' potentials in each slab's middle, and followed to the interface along any field there.", "check_against_measurements": {"summary": "The barriers were compared with published measurements on 249 pairs, whatever face was measured and with a pair's two barriers related by its measured gap, and were 0.45 eV off for electrons and 0.53 for holes (root mean square), with the largest misses on wide gaps. Their differences between two substrates under one metal beat predicting none, though for electrons only narrowly without the gaps of over 5 eV, but those between two metals on one substrate didn't: they were 0.44 eV off against 0.38, though 70% of those measured at 0.2 eV or more had the right sign. The works were compared with those of 62 pairs, mostly from liquid drops on ceramics or glass and then raised by 28% (the median by which the solid metals' calculated surface energies exceed their liquids' measured surface tensions), and were 0.76 J/m² too high on average, most of all on nitrides, SiC and diamond, and their differences were worse than predicting none (1.04 against 0.54 J/m²). The dipole is unchecked. Where two metals' barriers were calculated to differ by 0.65 eV or more, the measured difference was typically a third of that, so a ranking of metals is the calculation's, and may not hold in real contacts. The 25 electron barriers that were calculated at 0.6 eV or less, with 1.5 eV or more for holes, were 0.5 eV too low on average. About a fifth of the library was added after this comparison: most of its magnets, ordered alloys and semimetals, every crystal of over 24 atoms, and those with Pr, Nd or a noble gas. Eleven electron barriers with those metals, seven of them Cr's, were then 0.77 eV off, or 0.43 without Cr on BN, which was 2.2 eV too low. Three more were stopped unfinished.", "properties": {"electron barrier": {"bar": "missed, with an error in a change of substrate of 0.63 eV, against a bar of 0.40 and 1.31 for predicting no change", "least_change_taken_as_resolved": "0.65 eV"}, "hole barrier": {"bar": "missed, with an error in a change of substrate of 0.80 eV, against a bar of 0.40 and 1.71 for predicting no change", "least_change_taken_as_resolved": "0.8 eV"}}, "failed": {"a barrier's change between two metals on one substrate": "an error of 0.44 eV, against a bar of 0.40 and 0.38 for predicting no change", "work of separation": "an error in a change of 1.04 J/m², against a bar of 0.45 and 0.54 for predicting no change"}}, "known_limit": "Against measurements of liquid metals on crystals with a gap, this method's works of separation did worse than predicting no change. They are those of ideal, clean faces, and can be many times the measured ones, above all on diamond, SiC and nitrides.", "warnings": ["Only those faces of Na₂S₅ that have small cells were tried, so it may have one of lower energy.", "Nothing tests how far the two crystals would react in time, or whether this interface could be grown. Other faces, endings or oxygen contents can give very different values."], "caution": "Some of these results are doubtful; see the notes after them.", "substrate": {"formula": "Na2S5", "space_group": "Pnma", "lattice_lengths_A": [7.573, 14.385, 5.74], "face": "(110)", "cells_in_the_ending": 1, "outer_planes_before_relaxing": "NaS, S at 0.9 Å, S₃ at 1.5 Å, Na₂ at 2.2 Å (the cut goes through a plane of NaS₂, and leaves it partly filled, with NaS)", "on_the_relaxed_bare_face": "each element's outermost atom lies at a depth of 0.0 Å for S and 0.3 Å for Na", "hse06_gap_eV": 2.78, "r2scan_rvv10_gap_without_spin_orbit_coupling_eV": 1.96, "spin_orbit_coupling_included": false, "bare_ionisation_energy_eV": 5.09, "bare_electron_affinity_eV": 2.31}, "film": {"formula": "CoAl", "space_group": "Pm-3m", "lattice_lengths_A": [2.817, 2.817, 2.817], "face": "(110)", "cells_in_the_ending": 1, "outer_planes_before_relaxing": "CoAl, CoAl at 2.0 Å", "on_the_relaxed_bare_face": "each element's outermost atom lies at a depth of 0.0 Å for Al and 0.2 Å for Co", "note": "The lattice lengths are the unstrained crystal's, and the bare levels the strained film's.", "bare_work_function_eV": 4.98}, "fit": "8 cells of CoAl(110) on 1 of Na₂S₅(110), with [001] along [001], in 93.3 Å² and 180 atoms; the film is strained by +2.0% and +1.9% in the plane and −0.6% along its normal", "values": {"electron_barrier_eV": 1.39, "hole_barrier_eV": 1.39, "work_of_separation_J_per_m2": 1.92, "shortest_distance_across_A": 2.07, "interface_dipole_eV": 1.28}, "standard_errors": {}, "definitions": {"electron_barrier_eV": "The substrate's conduction edge less the Fermi level.", "hole_barrier_eV": "The Fermi level less the substrate's valence edge.", "work_of_separation_J_per_m2": "The energy to part the interface into two relaxed slabs, with the film still strained.", "shortest_distance_across_A": "The shortest distance between an atom of the substrate and one of the film.", "interface_dipole_eV": "How far joining raises the film's levels against the substrate's, from where a common vacuum level puts them."}, "search": ["the learned potential PET-MAD, with D3's dispersion, relaxed 32 placings, and has a work of separation of 1.94 J/m² for this one", "Na₂S₅ ends, before relaxing and in one cell of its face, in NaS, S at 0.9 Å, S₃ at 1.5 Å, Na₂ at 2.2 Å (the cut goes through a plane of NaS₂, and leaves it partly filled, with NaS)", "CoAl ends, before relaxing and in one cell of its face, in CoAl, CoAl at 2.0 Å"], "other_endings": [], "bonding": "shortest distance across 2.07 Å (Co–S, the film's atom first); contacts within 1.17 times their covalent radii and 0.7 Å of both atoms' shortest: Co–S 8.6 per nm² at 2.07–2.31 Å, Al–S 6.4 per nm² at 2.23–2.47 Å", "structure": {"cell_A": [[5.74, 0.0, 0.0], [0.0, 16.257, 0.0], [0.0, 0.0, 46.08]], "symbols": "S Na S S S S Na Na S S S S S Na Na S S S S S Na Na S S S S S Na Na S S S S S Na Na S S S S S Na Na S S S S S Na Na S S S S S Na Na S S S S S Na Na S S S S S Na Na S S S S S Na Na S S S S Na S Co Al Co Al Co Al Co Al Co Al Co Al Co Al Co Al Co Al Co Al Co Al Co Al Co Al Co Al Co Al Co Al Co Al Co Al Co Al Co Al Co Al Co Al Co Al Co Al Co Al Co Al Co Al Co Al Co Al Co Al Co Al Co Al Co Al Co Al Co Al Co Al Co Al Co Al Co Al Co Al Co Al Co Al Co Al Co Al Co Al Co Al Co Al Co Al", "substrate_atoms": 84, "positions_from_the_learned_potential_A": [[4.97, 3.69, 7.09], [1.48, 5.38, 7.41], [0.86, 2.81, 8.0], [4.07, 5.0, 8.44], [4.86, 10.51, 8.55], [5.03, 6.87, 8.44], [2.9, 8.74, 9.44], [0.05, 0.57, 9.45], [0.68, 10.55, 9.85], [0.86, 6.74, 9.79], [1.56, 12.45, 9.86], [3.55, 2.2, 10.42], [4.77, 14.57, 10.55], [1.22, 3.99, 10.6], [4.08, 11.83, 11.13], [1.98, 1.23, 11.33], [0.67, 13.62, 11.33], [4.47, 3.37, 11.88], [3.87, 9.1, 11.98], [3.52, 5.22, 11.98], [0.02, 7.06, 12.58], [2.88, 15.13, 12.61], [2.23, 8.9, 13.2], [1.92, 5.04, 13.27], [1.3, 10.74, 13.31], [5.1, 0.48, 13.75], [3.82, 12.84, 13.89], [1.69, 2.29, 13.91], [4.56, 10.05, 14.61], [0.95, 15.77, 14.63], [2.23, 11.87, 14.77], [4.16, 1.61, 15.22], [4.79, 7.31, 15.26], [5.1, 3.45, 15.32], [2.87, 5.29, 15.94], [0.0, 13.42, 15.94], [0.64, 7.13, 16.55], [0.95, 3.28, 16.62], [1.57, 8.98, 16.66], [3.51, 14.97, 17.11], [4.79, 11.08, 17.24], [1.18, 0.53, 17.26], [4.05, 8.29, 17.96], [1.92, 14.0, 17.98], [0.64, 10.11, 18.12], [4.44, 16.1, 18.57], [3.82, 5.54, 18.61], [3.51, 1.69, 18.67], [0.0, 3.53, 19.29], [2.87, 11.66, 19.29], [2.23, 5.37, 19.91], [1.92, 1.51, 19.97], [1.3, 7.21, 20.01], [5.1, 13.21, 20.46], [3.82, 9.31, 20.59], [1.69, 15.02, 20.61], [4.56, 6.53, 21.31], [0.95, 12.24, 21.33], [2.23, 8.34, 21.47], [4.16, 14.34, 21.92], [4.79, 3.78, 21.96], [5.19, 16.13, 22.23], [2.85, 1.74, 22.67], [5.61, 10.02, 22.53], [0.71, 3.7, 23.19], [0.93, 15.91, 23.67], [1.55, 5.6, 23.1], [4.99, 11.06, 25.35], [4.83, 7.71, 23.78], [1.34, 13.04, 24.19], [4.02, 5.17, 24.17], [3.4, 11.09, 24.11], [0.73, 6.77, 24.62], [4.83, 12.74, 27.04], [3.73, 2.93, 25.65], [3.23, 13.8, 26.33], [5.34, 0.03, 26.14], [3.36, 8.81, 25.94], [3.22, 4.03, 27.42], [2.96, 0.41, 27.5], [3.02, 5.97, 26.58], [1.69, 10.65, 27.45], [0.5, 4.2, 26.28], [0.12, 7.61, 27.52], [1.63, 10.19, 38.86], [3.07, 12.22, 38.99], [1.63, 12.22, 36.93], [3.07, 10.18, 36.98], [1.63, 10.19, 34.99], [3.07, 12.22, 35.0], [1.63, 12.22, 33.03], [3.07, 10.19, 33.03], [1.64, 10.19, 31.08], [3.07, 12.23, 31.05], [1.65, 12.22, 29.16], [3.19, 10.21, 29.09], [1.63, 6.12, 38.86], [3.07, 8.16, 38.99], [1.63, 8.15, 36.93], [3.07, 6.12, 36.98], [1.63, 6.12, 34.99], [3.07, 8.15, 35.0], [1.64, 8.15, 33.02], [3.07, 6.13, 33.0], [1.64, 6.13, 30.98], [3.06, 8.17, 31.03], [1.55, 8.33, 29.07], [3.07, 6.3, 28.95], [1.63, 2.06, 38.86], [3.07, 4.09, 38.99], [1.63, 4.09, 36.93], [3.07, 2.06, 36.98], [1.63, 2.06, 34.99], [3.07, 4.09, 35.0], [1.63, 4.1, 33.03], [3.06, 2.06, 33.03], [1.63, 2.04, 31.09], [3.07, 4.09, 31.07], [1.74, 4.01, 29.08], [3.06, 2.0, 29.14], [1.63, 14.25, 38.86], [3.07, 0.03, 38.99], [1.63, 0.02, 36.93], [3.07, 14.25, 36.98], [1.63, 14.25, 34.99], [3.07, 0.02, 35.0], [1.63, 0.02, 33.04], [3.07, 14.25, 33.02], [1.64, 14.24, 31.03], [3.06, 0.0, 31.08], [1.62, 16.21, 29.15], [3.01, 14.22, 28.76], [4.5, 10.19, 38.86], [0.2, 12.22, 38.99], [4.5, 12.22, 36.93], [0.2, 10.18, 36.98], [4.5, 10.19, 34.99], [0.2, 12.22, 35.0], [4.5, 12.22, 33.03], [0.21, 10.19, 33.03], [4.51, 10.21, 31.1], [0.21, 12.24, 31.06], [4.53, 12.29, 29.1], [0.11, 10.29, 29.07], [4.5, 6.12, 38.86], [0.2, 8.16, 38.99], [4.5, 8.15, 36.93], [0.2, 6.12, 36.98], [4.5, 6.12, 34.99], [0.2, 8.15, 35.0], [4.5, 8.16, 33.02], [0.2, 6.12, 33.0], [4.5, 6.12, 31.01], [0.21, 8.16, 31.07], [4.59, 8.26, 29.18], [0.19, 5.96, 29.03], [4.5, 2.06, 38.86], [0.2, 4.09, 38.99], [4.5, 4.09, 36.93], [0.2, 2.06, 36.98], [4.5, 2.06, 34.99], [0.2, 4.09, 35.0], [4.51, 4.09, 33.03], [0.19, 2.06, 33.03], [4.5, 2.05, 31.09], [0.21, 4.07, 31.04], [4.43, 4.02, 29.11], [0.19, 2.02, 29.1], [4.5, 14.25, 38.86], [0.2, 0.03, 38.99], [4.5, 0.02, 36.93], [0.2, 14.25, 36.98], [4.5, 14.25, 34.99], [0.2, 0.02, 35.0], [4.5, 0.02, 33.04], [0.19, 14.25, 33.01], [4.48, 14.24, 31.03], [0.18, 0.01, 31.07], [4.44, 16.23, 29.14], [0.2, 14.29, 29.05]], "relaxed_positions_A": [[4.97, 3.69, 7.09], [1.48, 5.38, 7.41], [0.86, 2.81, 8.0], [4.07, 5.0, 8.44], [4.86, 10.51, 8.55], [5.03, 6.87, 8.44], [2.9, 8.74, 9.44], [0.05, 0.57, 9.45], [0.68, 10.55, 9.85], [0.86, 6.74, 9.79], [1.56, 12.45, 9.86], [3.55, 2.2, 10.42], [4.77, 14.57, 10.55], [1.22, 3.99, 10.6], [4.08, 11.83, 11.13], [1.98, 1.23, 11.33], [0.67, 13.62, 11.33], [4.47, 3.37, 11.88], [3.87, 9.1, 11.98], [3.52, 5.22, 11.98], [0.02, 7.06, 12.58], [2.88, 15.13, 12.61], [2.23, 8.9, 13.2], [1.92, 5.04, 13.27], [1.3, 10.74, 13.31], [5.1, 0.48, 13.75], [3.82, 12.84, 13.89], [1.69, 2.29, 13.91], [4.56, 10.05, 14.61], [0.95, 15.77, 14.63], [2.23, 11.87, 14.77], [4.16, 1.61, 15.22], [4.79, 7.31, 15.26], [5.1, 3.45, 15.32], [2.87, 5.29, 15.94], [0.0, 13.42, 15.94], [0.64, 7.13, 16.55], [0.95, 3.28, 16.62], [1.57, 8.98, 16.66], [3.51, 14.97, 17.11], [4.79, 11.08, 17.24], [1.18, 0.53, 17.26], [4.05, 8.29, 17.96], [1.92, 14.0, 17.98], [0.64, 10.11, 18.12], [4.44, 16.1, 18.57], [3.82, 5.54, 18.61], [3.51, 1.69, 18.67], [0.0, 3.53, 19.29], [2.87, 11.66, 19.29], [2.23, 5.37, 19.91], [1.92, 1.51, 19.97], [1.3, 7.21, 20.01], [5.1, 13.21, 20.46], [3.82, 9.31, 20.59], [1.69, 15.02, 20.61], [4.56, 6.53, 21.31], [0.95, 12.24, 21.33], [2.23, 8.34, 21.47], [4.16, 14.34, 21.92], [4.79, 3.78, 21.96], [5.19, 16.13, 22.19], [2.86, 1.74, 22.73], [5.62, 10.03, 22.57], [0.72, 3.69, 23.19], [0.94, 15.9, 23.63], [1.56, 5.58, 23.09], [4.94, 11.08, 25.19], [4.82, 7.7, 23.78], [1.3, 13.0, 24.27], [4.0, 5.17, 24.2], [3.28, 11.01, 24.04], [0.7, 6.74, 24.62], [4.84, 12.71, 27.07], [3.74, 2.93, 25.64], [3.3, 13.87, 26.33], [5.31, -0.04, 26.12], [3.42, 8.85, 25.96], [3.2, 4.02, 27.45], [2.93, 0.46, 27.49], [2.99, 5.96, 26.6], [1.67, 10.67, 27.46], [0.5, 4.21, 26.26], [0.13, 7.57, 27.52], [1.62, 10.18, 38.88], [3.05, 12.22, 39.02], [1.62, 12.21, 36.96], [3.05, 10.18, 37.0], [1.62, 10.18, 35.02], [3.05, 12.21, 35.02], [1.62, 12.22, 33.05], [3.05, 10.19, 33.05], [1.63, 10.19, 31.1], [3.06, 12.23, 31.07], [1.64, 12.22, 29.18], [3.17, 10.22, 29.12], [1.62, 6.12, 38.88], [3.05, 8.15, 39.02], [1.62, 8.15, 36.96], [3.05, 6.12, 37.0], [1.62, 6.12, 35.02], [3.05, 8.15, 35.02], [1.63, 8.14, 33.04], [3.06, 6.12, 33.02], [1.63, 6.13, 31.0], [3.06, 8.18, 31.03], [1.54, 8.34, 29.08], [3.05, 6.32, 28.96], [1.62, 2.06, 38.88], [3.05, 4.09, 39.02], [1.62, 4.09, 36.96], [3.05, 2.05, 37.0], [1.62, 2.05, 35.02], [3.05, 4.09, 35.02], [1.62, 4.09, 33.05], [3.05, 2.05, 33.06], [1.62, 2.04, 31.11], [3.06, 4.09, 31.09], [1.74, 3.99, 29.08], [3.05, 1.98, 29.17], [1.62, 14.25, 38.88], [3.05, 0.03, 39.02], [1.62, 0.02, 36.96], [3.05, 14.25, 37.0], [1.62, 14.25, 35.02], [3.05, 0.02, 35.02], [1.61, 0.02, 33.05], [3.05, 14.24, 33.04], [1.63, 14.23, 31.06], [3.04, -0.01, 31.1], [1.63, 16.19, 29.16], [3.01, 14.22, 28.76], [4.49, 10.18, 38.88], [0.18, 12.22, 39.02], [4.49, 12.21, 36.96], [0.18, 10.18, 37.0], [4.49, 10.18, 35.02], [0.18, 12.21, 35.02], [4.49, 12.22, 33.05], [0.19, 10.19, 33.06], [4.5, 10.21, 31.12], [0.19, 12.24, 31.08], [4.51, 12.29, 29.12], [0.1, 10.3, 29.09], [4.49, 6.12, 38.88], [0.18, 8.15, 39.02], [4.49, 8.15, 36.96], [0.18, 6.12, 37.0], [4.49, 6.12, 35.02], [0.18, 8.15, 35.02], [4.49, 8.15, 33.04], [0.18, 6.12, 33.02], [4.49, 6.1, 31.02], [0.19, 8.16, 31.07], [4.58, 8.27, 29.16], [0.18, 5.95, 29.05], [4.49, 2.06, 38.88], [0.18, 4.09, 39.02], [4.49, 4.09, 36.96], [0.18, 2.05, 37.0], [4.49, 2.05, 35.02], [0.18, 4.09, 35.02], [4.49, 4.09, 33.05], [0.18, 2.05, 33.06], [4.49, 2.05, 31.11], [0.2, 4.07, 31.05], [4.42, 4.0, 29.12], [0.18, 2.0, 29.12], [4.49, 14.25, 38.88], [0.18, 0.03, 39.02], [4.49, 0.02, 36.96], [0.18, 14.25, 37.0], [4.49, 14.25, 35.02], [0.18, 0.02, 35.02], [4.49, 0.02, 33.06], [0.18, 14.24, 33.03], [4.47, 14.24, 31.06], [0.16, 0.0, 31.08], [4.4, 16.22, 29.15], [0.18, 14.28, 29.07]], "largest_force_eV_per_A": 0.07}, "notes_on_the_results": {"warnings": ["Na₂S₅'s bare levels, and so the dipole, are those of its partly filled plane, and may be far from a real surface's. So may the line-up, where the crystals hardly bond.", "The joined cell has rearranged, moving an atom of S in Na₂S₅ by 6.1 Å, and another search could end elsewhere.", "The crystals have begun to react or mix, and the values include that. These atoms have lost at least half of their shortest bonds to their own crystal, and are bonded to the other: 3 S of Na₂S₅ (from S to Al) and 2 S of Na₂S₅ (from S to Co)."]}, "run_times": ["structure search with the learned potential PET-MAD and D3 (180 atoms): 565 s on 16 vCPUs (AMD EPYC).", "r²SCAN+rVV10 potentials and edges of a bulk crystal in our DFT code (28 atoms): 12 s on 16 vCPUs (AMD EPYC).", "HSE06 band edges of a bulk crystal in our DFT code (28 atoms): 9 s on 60 vCPUs (AMD EPYC).", "r²SCAN+rVV10 relaxation of a slab in our DFT code, 3 runs (84 to 180 atoms): 73 to 1,039 s each on 16 vCPUs (AMD EPYC, Intel Xeon).", "r²SCAN+rVV10 single point of a slab in our DFT code, 3 runs (84 to 180 atoms): 80 to 458 s each on 16 vCPUs (Intel Xeon)."]}